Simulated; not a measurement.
{"what": "One Ar atom of 25 eV hits bare Si(100), with buckled dimers (p(2×2)), along the normal, as an ion from a plasma would", "aimed_at": "a point 0.1 Å from the highest Si atom", "series": "Other records change one of the energy, the projectile, the angle, the aim and the surface.", "method": "Born–Oppenheimer dynamics on r²SCAN forces from plane-wave PAW DFT in VASP, at a cutoff of 400 eV, with the PAW files Si_GW, H_GW and Ar_GW, the Γ point, Gaussian smearing of 0.08 eV and no dipole correction. Our script moved the atoms by velocity Verlet, with a varying time step. The slab was relaxed in r²SCAN, to forces of 0.04 eV/Å, and starts at rest, with no thermal or zero-point motion. The Ar arrives as a neutral atom with 25 eV far from the surface, and stands for an ion that has been neutralised on its way in. The atoms at the slab's back are on weak springs, with friction and a mass of at least 16 daltons, so that they take up the shock as a deep solid would. Atoms over 6.1 Å to the side of the first contact have a weaker friction, which takes up what would have spread sideways, unless the projectile has touched them or they're off their sites. Spin-polarised states are tried as atoms come loose. They're also tried every 70 steps while a bond is broken. If a trial's state is lower, and the atom or group that gains the moment is loose, that gets the difference back as motion, having been pulled back by too high a state. Otherwise the difference is lost. Whatever comes clear of the slab is taken out of the cell, and its energy is corrected for the rest of its way by calculating it and the slab apart. The run ends 60 fs after the last atom had 1 eV or was on its way out, or at a limit of time or steps. It goes on for up to 510 fs after the hardest collision while a halogen, or a projectile heavier than He, is driven in and most of the energy is potential, since it may then rebound. If a bond has changed, an atom other than H is over 2 Å from its place, or the slab has gained or lost an atom, it's then relaxed with its back held, which is a sudden quench.", "surface": "The slab was cut from the bulk crystal, with 7 atomic layers and an H-capped back. The lowest 2 layers and their H are held. The p(2×2) buckling stands in for the real face's closely related c(4×2). For this impact it was repeated sideways, to 2 times the area and thickened by 2.7 Å of its crystal. The cell is Si₁₄₄H₃₂, over 236 Å², and 11.9 Å thick. Here only 64 atoms count as its back, and the rest are free.", "known_errors": "This is one trajectory, and no yield or mean. The first collision changes smoothly with the aim and the energy, but what leaves and what damage stays can change wholly with a shift of a few tenths of an Å, as a real surface's vibrations would bring. The surface is undamaged, where one under a plasma is soon disordered. The electrons stay in their ground state, so an ion's neutralisation energy and any heating of the electrons are left out. Along the part of its path that lies no more than 1 Å outside the slab, Lindhard and Scharff's formula puts the projectile's loss to them at 0.2 eV (under 1% of its energy), which is only a rough guide for so slow an atom. The usual cells' sizes and frictions were tested with the learned potential NEP89 and a ZBL repulsion, on 780 impacts of Ar at 25 to 75 eV on 13 surfaces, against cells of about 800 to 1,500 atoms, which for the amorphous ones were wider but no deeper. The projectile's fate was the same in 97%, and the energy that it kept differed by a mean 0.4% of the impact's. Where either cell lost an atom off its top, both lost as many in about 70%. The counts of broken bonds differed by 28% of their mean. This sort of impact hasn't been checked against measurements.", "depths": "Depths count down from the host's top, which is the highest atom of its own elements in the slab at rest, outside any loose molecule, and are negative above that. Bonds are judged by distance.", "first_atoms_near_the_line_of_flight_in_r²SCAN": [{"atom": "Si", "depth_Å": 0.01, "off_the_line_by_Å": 0.1, "bonded_to": "3 Si", "its_shortest_bond_Å": 2.32}, {"atom": "Si", "depth_Å": 1.45, "off_the_line_by_Å": 1.82, "bonded_to": "4 Si", "its_shortest_bond_Å": 2.33}, {"atom": "Si", "depth_Å": 1.45, "off_the_line_by_Å": 1.99, "bonded_to": "4 Si", "its_shortest_bond_Å": 2.33}, {"atom": "Si", "depth_Å": 4.31, "off_the_line_by_Å": 1.22, "bonded_to": "4 Si", "its_shortest_bond_Å": 2.33}], "outcome_in_r²SCAN": "The Ar is reflected, and keeps 0.88 eV (3.5% of its energy). Nothing else leaves within 443 fs. Once relaxed, atoms of the slab that have moved by over 1 Å: 4 Si (the deepest began 4.1 Å beneath the host's top). The furthest move is 3.58 Å. Bonds between its remaining atoms that are broken: 4 Si–Si. New ones: 8 Si–Si (2.27 to 2.73 Å).", "the_trajectory_in_r²SCAN": {"fs": 443, "steps": 180, "the_projectile's_greatest_depth_Å": 0.12, "its_closest_approaches_Å": {"Si": 1.53}, "falls_to_a_lower_electronic_state": ["0.02 eV at 116 fs"], "what_came_clear": [{"what": "Ar", "through": "the top", "clear_after_fs": 383, "kinetic_energy_far_away_eV": 0.88, "degrees_from_the_normal": 22, "turned_by_degrees": 158, "cost_of_the_rest_of_its_way_when_taken_out_eV": 0.03}], "greatest_kinetic_energy_of_one_of_the_slab's_atoms_eV": {"Si": {"in_the_trajectory": 19.01, "from_a_head-on_collision_of_two_free_atoms": 24.24}}, "where_the_energy_is_at_the_end_eV": {"the_motion_of_all_that_left": 0.88, "the_motion_of_all_that_stayed": 4.66, "potential_energy": 11.8, "taken_up_by_friction": 7.63, "lost_in_changes_of_electronic_state": 0.02, "lost_by_the_total's_error": 0.01}, "some_steps": {"columns": ["fs", "the projectile's depth, Å", "its kinetic energy, eV", "its nearest atom, Å", "the slab's kinetic energy, eV", "the potential energy, eV"], "rows": [[1.2, -3.77, 24.99, "Si 3.78", 0.0, 0.02], [7.1, -3.12, 24.82, "Si 3.13", 0.0, 0.19], [13.1, -2.47, 23.92, "Si 2.49", 0.02, 1.09], [19.2, -1.82, 21.15, "Si 1.89", 0.3, 3.57], [26.4, -1.21, 8.02, "Si 1.53", 7.34, 9.76], [28.0, -1.12, 5.11, "Si 1.57", 11.26, 8.68], [57.2, -0.54, 0.42, "Si 3.02", 13.94, 10.61], [98.5, -0.19, 0.33, "Si 3.34", 8.45, 16.2], [182.1, 0.12, 0.37, "Si 3.20", 6.38, 16.48], [260.1, -0.27, 0.66, "Si 3.10", 5.85, 14.95], [323.1, -1.3, 0.91, "Si 3.51", 5.52, 13.65], [383.1, -2.47, 0.92, "Si 4.20", 6.38, 11.32], [425.1, null, null, null, 5.84, 10.96]]}}, "the_hardest_collision": {"about": "The step with the greatest force on the projectile, before anything had left. Its potential energy counts from the slab at rest and the projectile far away, and is a single point in each method on r²SCAN's structures. ", "fs": 26.4, "depth_Å": -1.21, "nearest_atom": "Si", "distance_Å": 1.53, "r²SCAN_force_eV_per_Å": 35.2, "the_projectile's_kinetic_energy_eV": 8.02, "potential_energy_eV": {"r²SCAN": 9.76, "r²SCAN+rVV10": 9.63, "PBEsol": 9.28, "RPBE": 10.27}, "the_methods'_spread": "0.99 eV, which is 4% of the impact's energy"}, "afterwards": {"about": "The slab was relaxed in r²SCAN to forces of 0.06 eV/Å, which can leave a few tenths of an eV of strain. The lasting energy is that of this slab, and of each atom or group that was taken out, relaxed and at rest, over the untouched slab's and the free projectile's. The other methods' are single points on r²SCAN's structures. One k-point couples the damage to its periodic images, so each method's value includes +0.86 eV, by which a shifted 2×2 mesh changes r²SCAN's on the same structures.", "lasting_energy_eV (negative is downhill)": {"r²SCAN": 4.21, "r²SCAN+rVV10": 4.09, "PBEsol": 2.67, "RPBE": 3.72}, "methods_on_its_sign": "they agree", "starting_places_with_no_like_atom_within_1_Å": "4 Si", "the_furthest_moves_of_over_1_Å": ["Si from -0.09 -0.03 -0.01 to -1.02 1.00 -3.31", "Si from 1.47 -1.60 -0.71 to 0.16 0.02 -1.41", "Si from -1.93 1.80 -4.08 to -2.86 2.71 -3.22", "Si from 4.44 0.87 0.00 to 3.87 0.91 -0.87"]}, "starting_structure": {"about": "36 atoms at and beneath the first contact, relaxed in r²SCAN. All places are in Cartesian Å, with x and y from the aim, and z from the host's top. The line of flight crosses x = y = 0 at z = -0.01.", "cell": [[10.872, 10.872, 0.0], [-10.872, 10.872, 0.0], [0.0, 0.0, 25.9]], "r²SCAN_gap_on_these_k-points_eV": 0.43, "atoms": ["Si 4.44 0.87 0.00", "Si -1.00 -4.56 0.00", "Si -1.00 6.31 0.00", "Si -6.43 0.87 0.00", "Si -0.09 -0.03 -0.01", "Si -3.97 3.84 -0.70", "Si 1.47 -1.60 -0.71", "Si 2.88 2.43 -0.71", "Si -2.56 -3.00 -0.71", "Si 0.66 -3.66 -1.43", "Si -4.78 1.78 -1.43", "Si 6.10 1.78 -1.43", "Si 3.53 -0.79 -1.44", "Si -1.91 4.65 -1.43", "Si -1.91 -6.22 -1.43", "Si 0.82 1.62 -1.45", "Si -1.75 -0.95 -1.45", "Si 3.69 4.49 -1.45", "Si -4.62 -3.81 -1.45", "Si -0.55 3.14 -2.67", "Si -3.26 0.42 -2.67", "Si 4.89 -2.30 -2.68", "Si 2.17 -5.02 -2.67", "Si 2.18 0.41 -2.98", "Si -0.54 -2.30 -2.98", "Si 4.90 3.13 -2.98", "Si -3.26 -5.02 -2.98", "Si -1.93 1.80 -4.08", "Si 0.84 4.47 -4.08", "Si -4.60 -0.96 -4.08", "Si 3.51 -3.64 -4.08", "Si 0.79 -0.92 -4.31", "Si 3.55 1.75 -4.31", "Si -1.88 -3.68 -4.31", "Si -0.60 0.47 -5.55", "Si 2.19 -2.32 -5.55"]}, "run_times": ["r²SCAN relaxation in VASP (176 atoms): 1,310 s on 32 vCPUs (Intel Xeon).", "single points of a free atom or molecule in VASP, in several spin states (r²SCAN) (1 atoms): 32 s on 16 vCPUs (AMD EPYC).", "a leg of a r²SCAN trajectory in VASP, 5 runs (177 atoms): 5,030 to 7,512 s each on 32 vCPUs (AMD EPYC, Intel Xeon).", "r²SCAN relaxation in VASP, after an impact (176 atoms): 2,774 s on 32 vCPUs (Intel Xeon).", "single points in VASP (r²SCAN, r²SCAN+rVV10, PBEsol, RPBE), 3 runs (176 to 177 atoms): 286 to 492 s each on 32 vCPUs (AMD EPYC).", "single points of a free atom or molecule in VASP, in several spin states (r²SCAN, r²SCAN+rVV10, PBEsol, RPBE) (1 atoms): 54 s on 16 vCPUs (AMD EPYC).", "single point in VASP (r²SCAN), 2 runs (176 atoms): 424 to 540 s each on 32 vCPUs (Intel Xeon).", "r²SCAN single point in VASP, with Bader's charges by critic2 (176 atoms): 283 s on 32 vCPUs (AMD EPYC)."]}